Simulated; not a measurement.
{"series": "Pairs of a vacancy of B with a defect on a site of B in zinc-blende BN, at the charge -1", "what_changes": "the partner", "about": "These values are gathered from the members' own records, and the series may have further members that aren't given here. A pair of members is compared in the methods that have both. The methods disagree on it if two put it in opposite orders, each by more than any stated margin, and it's otherwise too close to tell if one is within that margin. Signs are counted likewise. A percentage is null where the mean size is within the margin. Agreement between methods doesn't show that they're right.", "quantities": [{"quantity": "the relaxation volume with the Fermi level tied to the valence band's edge, in Å³", "methods_and_checks": ["Plane-wave PAW DFT, from supercells' stresses, with each method on its own lattice. Against measurements, and as a share of their mean size, HSE06 missed the volumes of 12 dopants in Si, Ge, GaAs and diamond by 20% on average, the pressure shifts of 16 levels in Si, Ge, GaAs and InP by 19%, and the traceless dipoles of 6 defects in Si and diamond by 26%, with every clear sign right. Most of those levels' shifts are largely the band's own. No other host was checked, and so no oxide or nitride."], "members": [{"member": "Be on a site of B", "note": "In the search this pair lay above its separated parts at every Fermi level, so it isn't bound, and would last only while they can't move.", "HSE06": 4.1, "DD-r²SCAN": 4.1, "r²SCAN": 4.1}, {"member": "C on a site of B", "HSE06": 0.3, "DD-r²SCAN": 0.4, "r²SCAN": 0.3}, {"member": "Si on a site of B", "HSE06": 8.1, "DD-r²SCAN": 8.1, "r²SCAN": 8.2}], "agreement": {"margin": 0.7, "all methods": {"on_each_member's_sign": {"agree": 2, "disagree": 0, "too_close_to_tell": 1}, "on_each_pair's_order": {"agree": 3, "disagree": 0}}, "DD-r²SCAN against HSE06": {"on_each_member's_sign": {"agree": 2, "disagree": 0, "too_close_to_tell": 1}, "on_each_pair's_order": {"agree": 3, "disagree": 0}, "mean_difference": 0.0333, "mean_absolute_difference_as_percent_of_the_mean_size": 0.8, "mean_absolute_difference_in_changes_between_members_as_percent_of_their_mean_size": 1.3}, "r²SCAN against HSE06": {"on_each_member's_sign": {"agree": 2, "disagree": 0, "too_close_to_tell": 1}, "on_each_pair's_order": {"agree": 3, "disagree": 0}, "mean_difference": 0.0333, "mean_absolute_difference_as_percent_of_the_mean_size": 0.8, "mean_absolute_difference_in_changes_between_members_as_percent_of_their_mean_size": 1.3}}}]}